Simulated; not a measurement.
{"title": "Diffusion of Pd through WC, as an interstitial", "series": ["Guests in WC, between the sites", "Pd in conducting carbides, between the sites"], "method": "Plane-wave PAW DFT in our DFT code, in a neutral periodic cell of the ideal crystal, of fixed size, at 0 K, with no zero-point energy or spin–orbit coupling. The learned potential PET-OMat-S 1.0 proposed starting structures, and gives none of the values. r²SCAN relaxed them with quicker settings: a 2×2×2 k-mesh, a smearing of 0.2 eV, coarser grids, larger cores for a host's late metals, and plane waves that fade out around 390 eV. r²SCAN's energies are single points at those structures, on a 6×6×6 mesh (interpolated from a coarser one) with that cutoff at 390 eV and a search for lower electronic and magnetic states, and are extrapolated from a smearing of 0.1 eV to none. PBEsol, RPBE and optB86b-vdW gave single points on the coarse mesh, with spin only where r²SCAN has moments and with those structures stretched to each one's own lattice, and take r²SCAN's correction for the mesh.", "search": "The potential found 15 forms and tried 152 paths between them. r²SCAN then made 19 relaxations, screened the saddles that could matter by single points, and made 7 climbing-image elastic bands, from bent starts. No saddle's vibrations were calculated. The search lets the guest push out a host atom that stays near, but adds no other defect to the ideal crystal. This is diffusion through the perfect lattice, while in a real film grain boundaries are often much faster.", "definitions": "The migration barrier is the highest saddle of the lowest path found on which the guest can travel without end, over the defect's lowest form. The highest saddle over the guest's own element is the solution energy plus the barrier. The guest comes from face-centred cubic Pd. The host's formation energy takes its carbon from diamond. A relaxation volume is by how much the defect would swell the crystal at a fixed shape (which the bulk modulus also assumes), and directions are on the conventional cell's three axes.", "known_errors": "Interstitials' barriers in compounds haven't been checked against measurements. In tests, a final mesh 1.6 times as dense moved 9 barriers by 0.01 eV on average (0.4% of their size, and 0.03 eV at most), and 21 vacancies' formation energies by 0.03 eV on average (1.4% of their size, and 0.13 eV at most). Cells of twice the size moved 14 barriers by 0.09 eV on average (3.0% of their size, and 0.39 eV at most), and 12 vacancies' formation energies by 0.07 eV on average (2.3% of their size, and 0.29 eV at most). VASP in our DFT code's place moved 7 barriers by 0.01 eV on average (0.3% of their size, and 0.02 eV at most), and 4 vacancies' formation energies by 0.01 eV on average (0.3% of their size, and 0.02 eV at most). The search can miss a lower path or form. Of 53 routes that a test searched again, twice as hard and with other potentials, 4 ended with a saddle or a resting form over 0.1 eV lower, and 2 with one that much higher, by up to 23% of the barrier. ", "host": {"name": "WC", "structure": "WC type", "space_group": "P-6m2 (187)", "r²SCAN lattice constants, Å": [2.913, 2.913, 2.836], "r²SCAN bulk modulus, GPa": 404, "supercell": "128 sites, at least 11.34 Å from their images", "formation energy, eV per atom": {"r²SCAN": -0.23, "PBEsol": -0.25, "RPBE": -0.2, "optB86b-vdW": -0.25}, "r²SCAN mean Bader charges, e": {"W": 1.49, "C": -1.49}, "r²SCAN chemical potentials, in eV from the pure elements'": {"W-rich": {"W": 0.0, "C": -0.46}, "C-rich": {"W": -0.46, "C": 0.0}}}, "values": {"migration barrier, eV": {"r²SCAN": 1.83, "PBEsol": 1.65, "RPBE": 1.62, "optB86b-vdW": 1.62}, "solution energy, eV": {"r²SCAN": 11.58, "PBEsol": 11.22, "RPBE": 11.17, "optB86b-vdW": 11.29}, "highest saddle over the guest's own element, eV": {"r²SCAN": 13.41, "PBEsol": 12.86, "RPBE": 12.79, "optB86b-vdW": 12.91}, "directions": "That barrier is for travel within the (0 0 1) plane or any equivalent.", "migration barrier in all three dimensions (an upper bound), eV": {"r²SCAN": 3.67, "PBEsol": 3.98, "RPBE": 3.6, "optB86b-vdW": 3.71}, "agreement": "r²SCAN, PBEsol, RPBE and optB86b-vdW put the migration barrier from 1.62 to 1.83 eV, a spread of 11% of r²SCAN's value."}, "rates": {"about": "Each is log₁₀ of a rate in s⁻¹, as ν exp(−E/kT) with that functional's energy. ν is 4.8 THz, the frequency in a sine-shaped well of the limiting hop's r²SCAN height, length and mass. That leaves out the entropy and the number of equivalent hops, which can add two or more decades, and an error of 0.1 eV is 0.75 decades at 400 °C.", "one interstitial's passages over the highest saddle": {"100 °C": {"r²SCAN": -12.0, "PBEsol": -9.6, "RPBE": -9.2, "optB86b-vdW": -9.2}, "400 °C": {"r²SCAN": -1.0, "PBEsol": 0.4, "RPBE": 0.6, "optB86b-vdW": 0.6}, "800 °C": {"r²SCAN": 4.1, "PBEsol": 5.0, "RPBE": 5.1, "optB86b-vdW": 5.1}}}, "the lowest form, in r²SCAN": {"form": "The guest lies off the sites, 1.68 Å from the nearest.", "guest's nearest atoms' distances, Å": {"C": [1.93, 1.94, 1.94], "W": [2.4, 2.4, 2.4, 2.4, 2.4, 2.4]}, "guest's Bader charge, e": -0.59, "guest's Bader volume, Å³": 11.5, "guest's moment, μB": 0.0, "relaxation volume, Å³": 21.7, "atoms around the guest (x y z from it, Å)": "C -1.67 0.97 0.00; C 0.01 -1.94 0.00; C 1.68 0.96 0.00; W -1.61 -0.94 -1.51; W -1.61 -0.94 1.51; W 0.01 1.86 -1.51; W 0.01 1.86 1.51; W 1.62 -0.93 -1.51; W 1.62 -0.93 1.51; C -1.47 0.85 -2.84; C -1.47 0.85 2.84; C 0.00 -1.71 -2.84; C 0.00 -1.71 2.84; C 1.48 0.85 -2.84; C 1.48 0.85 2.84; C -2.95 -1.71 0.00; C 0.00 3.41 0.00; C 2.96 -1.71 0.00"}, "the highest saddle, in r²SCAN": {"on a hop in which": "the guest moves 1.75 Å and an atom of C moves 1.73 Å", "guest's nearest atoms' distances, Å": {"C": [2.07, 2.14, 2.15], "W": [2.33, 2.36, 2.36, 2.38]}, "guest's Bader charge, e": -0.49, "guest's Bader volume, Å³": 12.6, "guest's moment, μB": 0.0, "relaxation volume, Å³": 19.9, "atoms around the guest (x y z from it, Å)": "C -1.37 -1.55 -0.02; C -1.49 1.53 -0.04; C 1.58 1.46 -0.04; W 1.74 -0.23 1.54; W 1.71 -0.23 -1.61; W -1.67 -0.18 1.65; W -1.64 -0.18 -1.72; W 0.03 2.32 1.39; W 0.03 2.31 -1.47; C 0.03 -1.08 2.83; W -0.01 -2.74 1.38; C -2.87 -1.13 -0.04; C 0.03 -1.07 -2.90; W -0.01 -2.74 -1.45; C 3.00 -1.07 -0.04"}, "path": {"about": "Energies here are r²SCAN's with the quicker settings, over form A, which is the lowest with the final ones. These hops can be repeated without end, and each round advances the guest by 2.91 Å along [1 1 0] on average.", "forms": {"A": {"energy, eV": 0.0, "form": "The guest lies off the sites, 1.68 Å from the nearest."}, "B": {"energy, eV": 0.09, "form": "The guest is on a site of C, 0.19 Å from its centre. An atom of C (2.0 Å from the guest) lies off the sites, 1.57 Å from an atom of C."}}, "hops": [{"from": "A", "to": "B", "in which": "the guest moves 1.75 Å and an atom of C moves 1.73 Å", "top, eV": 1.76}, {"from": "B", "to": "A", "in which": "the guest moves 1.75 Å and an atom of C moves 1.73 Å", "top, eV": 1.76}]}, "run_times": ["r²SCAN relaxation of the perfect supercell, in our DFT code (128 atoms): 47 s on 16 vCPUs (AMD EPYC).", "r²SCAN single points at the full cutoff, on the fine mesh with a search for lower electronic states, and on the coarse mesh, in our DFT code, 5 runs (128 to 129 atoms): 577 to 1,459 s each on 16 vCPUs (AMD EPYC, Intel Xeon).", "single points in PBEsol, RPBE, optB86b-vdW, in our DFT code, 2 runs (128 to 129 atoms): 96 to 611 s each on 8 vCPUs (AMD EPYC).", "relaxations of a reference crystal or molecule in each functional, in our DFT code, 8 runs (1 to 8 atoms): 4 to 17 s each on 8 vCPUs (AMD EPYC, Intel Xeon).", "a search for forms and paths with the learned potential PET-OMat-S 1.0, which only proposes structures (129 atoms): 4,470 s on 8 vCPUs (AMD EPYC).", "a stretch of the search for the lowest path, which is many r²SCAN relaxations and elastic bands, in our DFT code, 3 runs (129 atoms): 3 to 3,211 s each on 16 vCPUs (AMD EPYC, Intel Xeon)."]}